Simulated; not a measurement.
{"property": "how strain changes a point defect's energies", "host": "zinc-blende BN", "formula": "BN", "defect": "S on a site of N", "symbol": "S_N", "method": "Plane-wave PAW DFT, in a supercell of 256 sites with one k-point away from Γ, Gaussian smearing of 0.01 eV and no symmetry, at 0 K and without vibrations, dispersion or spin–orbit coupling. Each charge starts from its own lowest site, structure and spin, which a search of many sites, rebonded shapes and random moves had found in r²SCAN and HSE06, without strain and with an older build. HSE06 relaxed the atoms to 0.005 eV/Å without strain, and to 0.01 at each strain of the series. DD-r²SCAN and r²SCAN each moved the atoms again, without strain. Each method has its own lattice and elastic constants, and its cutoff's middle is 510 eV in HSE06, 570 eV in DD-r²SCAN and 570 eV in r²SCAN. DD-r²SCAN is a dielectric-dependent global hybrid on r²SCAN, whose 22.4% of exact exchange is the inverse of r²SCAN's optical permittivity. G₀W₀ gives only the slope of the host's gap, on r²SCAN's orbitals and lattice and among 6×6×6 k-points. Each relaxed cell was searched for lower electronic states. A strained one starts from the unstrained structure and magnetic order, so another form may come lower under strain. Dipoles come from the stress less the perfect supercell's, averaged over the defect's own symmetry. Charged formation energies have Kumagai and Oba's correction, with r²SCAN's static permittivity and its slope in the strain. Their dipoles take the band edge's own slope, in place of the program's estimated offset.", "known_error": "Against measurements, and as a share of their mean size, HSE06 missed the volumes of 12 dopants in Si, Ge, GaAs and diamond by 20% on average, the pressure shifts of 16 levels in Si, Ge, GaAs and InP by 19%, and the traceless dipoles of 6 defects in Si and diamond by 26%, with every clear sign right. Most of those levels' shifts are largely the band's own. No other host was checked, and so no oxide or nitride.", "definitions": "Strain and stress are positive in tension. The conventional cell's a lies along x and its b in the plane of x and y, and tensors are listed as xx, yy, zz, yz, xz and xy. The elastic dipole is minus the formation energy's slope in the strain, with the atoms' chemical potentials fixed. The relaxation volume is that energy's slope in the pressure, where 1 Å³ is 6.24 meV/GPa. It's the crystal's change of volume at a fixed number of sites. An atom's listed neighbours are only its nearest, and may leave out bonds that are over about a tenth longer. A charged defect's values depend on where its electrons go, and have the Fermi level tied to the valence band's top unless they name the conduction band. Where a strain splits either edge, dipoles and slopes take its mean, while the series takes the highest valence state and the lowest conduction one. Under biaxial strain the crystal is a film on the named plane with a free face, and under uniaxial stress a bar along the named direction with free sides, both by linear elasticity.", "notes": [], "host_crystal": {"space_group": "F-43m", "a_b_c_Å": {"HSE06": [3.596, 3.596, 3.596], "DD-r²SCAN": [3.592, 3.592, 3.592], "r²SCAN": [3.61, 3.61, 3.61]}, "volume_per_atom_Å3": {"HSE06": 5.81, "DD-r²SCAN": 5.79, "r²SCAN": 5.88}, "bulk_modulus_GPa": {"HSE06": 404, "DD-r²SCAN": 411, "r²SCAN": 390}, "elastic_constants_in_HSE06_GPa": {"C11": 841, "C12": 186, "C44": 482}, "band_gap_eV": {"HSE06": 5.8, "DD-r²SCAN": 6.7, "r²SCAN": 5.0}, "gap_under_pressure_meV_per_GPa": {"HSE06": 3.3, "DD-r²SCAN": 3.8, "r²SCAN": 3.3, "G₀W₀": 5.0}, "dipole_to_add_per_unit_charge_for_the_conduction_band_in_HSE06_eV": [1.3, 1.3, 1.3, 0.0, 0.0, 0.0]}, "states": [{"charge": 1, "net_spin_μB": 0, "structure_in_HSE06": {"point_group_within_0.04_Å": "-43m", "in_words": "One S has 4 B at 1.78 Å, and lies on a site of N, which in the perfect crystal has 4 neighbours at a mean 1.56 Å.", "nearest_atoms_Å": ["S 0.00 0.00 0.00", "B -1.03 1.03 -1.03", "B -1.03 -1.03 1.03", "B 1.03 1.03 1.03", "B 1.03 -1.03 -1.03"]}, "Bader_charges_and_volumes_in_HSE06": "S -1.41 e and 13.5 Å³; the perfect host's B +2.24 e and 1.5 Å³; the perfect host's N -2.24 e and 10.1 Å³", "elastic_dipole_eV": {"HSE06": [23.1, 23.1, 23.1, 0.0, 0.0, 0.0], "DD-r²SCAN": [23.7, 23.7, 23.7, 0.0, 0.0, 0.0], "r²SCAN": [23.0, 23.0, 23.0, 0.0, 0.0, 0.0]}, "relaxation_volume_Å3": {"HSE06": 9.2, "DD-r²SCAN": 9.2, "r²SCAN": 9.4}, "relaxation_volume_with_the_Fermi_level_at_the_conduction_band_Å3": {"HSE06": 9.7, "DD-r²SCAN": 9.8, "r²SCAN": 10.0}, "slopes_of_the_formation_energy": {"meV_per_%_of_biaxial_strain": {"(0 0 1)": {"HSE06": -360, "DD-r²SCAN": -371, "r²SCAN": -362}}, "meV_per_%_of_strain_under_uniaxial_stress": {"[1 1 0]": {"HSE06": -182, "DD-r²SCAN": -187, "r²SCAN": -182}}}}], "agreement_of_the_methods": "Each of the defect's volumes and slopes has 3 methods. Of the 4 that aren't close to zero, they agree on every sign, and their range is a median 3% of the largest size.", "series_in_HSE06": {"hydrostatic_pressure": {"volume_change_%": [-1.5, 0.0, 1.5], "pressure_GPa": [6.24, 0.0, -5.89], "band_gap_eV": [5.824, 5.805, 5.784], "charge_+1": {"change_in_formation_energy_meV": [351, 0, -342], "the_same_at_the_conduction_band_meV": [370, 0, -362], "mean_distance_from_S_to_its_4_nearest_B_Å": [1.773, 1.782, 1.79]}}, "biaxial_strain_on_(0 0 1)": {"strain_%": [-2.0, -1.0, 0.0, 1.0, 2.0], "stress_GPa": [-20.32, -9.8, 0.0, 9.12, 17.6], "volume_change_per_unit_strain": 1.56, "band_gap_eV": [5.566, 5.687, 5.805, 5.522, 5.257], "rise_of_the_valence_top_beyond_its_mean_slope_meV": [110, 52, 0, 95, 186], "what_spin–orbit_coupling_would_add_to_that_rise_meV": [-1, -1, 0, -8, -7], "charge_+1": {"change_in_formation_energy_meV": [846, 416, 0, -261, -519], "the_same_at_the_conduction_band_meV": [608, 298, 0, -543, -1067], "mean_distance_from_S_to_its_4_nearest_B_Å": [1.764, 1.773, 1.782, 1.791, 1.8]}}, "uniaxial_stress_along_[1 1 0]": {"strain_%": [-1.0, 0.0, 1.0], "stress_GPa": [-9.84, 0.0, 9.25], "volume_change_per_unit_strain": 0.79, "band_gap_eV": [5.718, 5.805, 5.655], "rise_of_the_valence_top_beyond_its_mean_slope_meV": [53, 0, 47], "what_spin–orbit_coupling_would_add_to_that_rise_meV": [-7, 0, -7], "charge_+1": {"change_in_formation_energy_meV": [237, 0, -132], "the_same_at_the_conduction_band_meV": [151, 0, -282], "mean_distance_from_S_to_its_4_nearest_B_Å": [1.777, 1.782, 1.786]}}}, "run_times": ["HSE06 relaxation and search for lower states of the perfect supercell, in the DFT code (256 atoms): 29 s on one H200.", "HSE06 relaxation and search for lower states, in the DFT code (256 atoms): 36 s on one H100.", "HSE06 relaxations and searches for lower states under strain of the perfect supercell, in the DFT code (256 atoms): 44 s on one H100.", "HSE06 relaxations and searches for lower states under strain of the perfect supercell, in the DFT code, 2 runs (256 atoms): 46 to 103 s each on one H200.", "HSE06 relaxations and searches for lower states under strain, in the DFT code (256 atoms): 157 s on one H100.", "DD-r²SCAN relaxation and search for lower states of the perfect supercell, in the DFT code (256 atoms): 29 s on one H200.", "DD-r²SCAN relaxation and search for lower states, in the DFT code (256 atoms): 32 s on one H100.", "r²SCAN relaxation and search for lower states of the perfect supercell, in the DFT code (256 atoms): 100 s on 8 vCPUs (AMD EPYC).", "r²SCAN relaxation and search for lower states, in the DFT code (256 atoms): 290 s on 8 vCPUs (Intel Xeon)."]}